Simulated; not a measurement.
{"series": "Thermal ALD from NiCp(NO) and Al(C2H5)3", "what_changes": "the film or its face", "about": "These values are gathered from the members' own records, and the series may have further members that aren't given here. A pair of members is compared in the methods that have both. The methods disagree on it if two put it in opposite orders, each by more than any stated margin, and it's otherwise too close to tell if one is within that margin. Signs are counted likewise. A percentage is null where the mean size is within the margin. Agreement between methods doesn't show that they're right.", "quantities": [{"quantity": "the lowest temperature at which the precursor by itself goes on depositing its metal, or a carbide, nitride, oxide or phosphide of it, in K", "methods_and_checks": ["Our own mean-field simulations of thermal ALD on one face of the film, every 25 °C from 50 to 650 °C, with rate constants from plane-wave DFT: rev-vdW-DF2's structures and vibrations, and each functional's single points. Doses are 10 Pa of the precursor for 2 s and 100 Pa of each co-reactant for 10 s. optB88-vdW is close kin to rev-vdW-DF2, and RPBE has no dispersion, which can give a molecule a false barrier to landing. The model has only the film's own surface and buries free carbon only where a quantity says so, so it can miss the decomposition that ends a real window. It assumes that by-products never return, so that an uphill cycle can run, that a dose of Si or B limits itself, and that just one layer of a compound film can react in a cycle, and mixes freely. It also assumes that H and a co-reactant's own species don't crowd the precursor's, though in DFT's layers they do. Many windows rest on that, so a note gives rev-vdW-DF2's value with shared crowding where it differs. Each cycle has its own list of steps, whose choice can change a carbon-bearing precursor's growth hundreds of times, and decide whether there is any. A full layer can jam, since a step's products need their whole size in it, which can give a false lack of growth. Growth can be very sensitive to those sizes: making one residue 7% smaller cut one cycle's a hundredfold, and giving fragments that differ only in H their own sizes, in place of one, moved some onsets by over 200 K, in several functionals alike. Growth counts as the film's where it's near its composition, the precursor doesn't go on depositing with its residues, and no one foreign solid stays favoured, with over one atom a nm² of its foreign elements on the face, through all the doses (in unlimited growth, the precursor's) of the last cycle, or of most of the last ones where they swing. One usually is after some dose, so a real film may be impure. Growth doesn't count as self-limited where a longer dose of the precursor, or of a co-reactant with Al or Zn, was found to raise the deposit steeply, to several layers. All four functionals put every checked deposition from a halide, a carbonyl or RuO4 too far uphill, by about half of its enthalpy's mean size, so a lack of growth, or etching, may be false even where they agree. This model missed our pass mark against published processes (70% of each outcome right, and temperatures within 50 K, better than guessing their median and 75% in order). So did an earlier version, whose cases guided its changes. It ran at its own doses, on flat faces, and is fitted to no case, but wasn't built blind to any. Growth counted, self-limited or not, at any temperature that the paper tried, unless one foreign solid stayed favoured. The figures are rev-vdW-DF2's. Its new cases are too few for a pass. Of 6 processes that grew the metal, it grew it in 3, but all of those are just old cases with one more dose. In 6 that grew an oxide or a nitride, it grew no metal, but nothing else either. For 7 precursors, its temperatures of decomposition were a mean 219 K from the published ones (42% of the absolute temperature; +162 K with its sign), or 120 K (23%; +40 K) if their carbon can become graphite, against 85 K for guessing their median. Many of the published ones are only upper bounds, and one is disputed. On the old cases, which are no test of the changes, it grew the metal in 19 of the 24 that did (RPBE in 4, and rev-vdW-DF2 in 2 if every adsorbate crowds every other), and wrongly in 3 of the 11 that didn't. It was off by 78 K (16%; +58 K) in 18 lowest reported temperatures of growth, against 47 K for guessing, and by 267 K (50%; +255 K) in 8 of decomposition, or 126 K (24%; +37 K) with graphite, against 86 K. Temperatures outside 50 to 650 °C count as those ends, and without graphite 9 of the 15 precursors didn't decompose below 650 °C. Most of the processes that grew the metal burn the ligands of Ru, Rh or Ir, and none confirms the model's growth from a chloride, or of a silicide or an aluminide. The model also missed our pass mark on published processes for Co, Cu, Ni, Pt, W and four nitrides, with no silicide or aluminide among them. They were listed beforehand, but the model was then changed after runs on closely related cycles, and a few weren't calculated. In rev-vdW-DF2 it grew the metal in 13 of 15 that did (7 if every adsorbate crowds every other, and 4 in RPBE), though two of those were only a Cu precursor's own decomposition. The count stayed at 13 until more of nitrogen's steps were added, which made it 14, but that came after these results had been seen, so the gain is no test. It grew the metal in just 2 of 12 more that had been set aside as poorer tests. It grew a conducting nitride in 2 of 10 that did, and only from 450 °C. Of 28 that gave an oxide, another nitride or nothing, it wrongly grew the conductor in 11 (4 with that crowding), and nothing in 14. With O₂ or O₃ as the only co-reactant, all 12 processes of Co, Cu, Ni and W really gave oxides, but it gave the metal in 7. It was off by a mean 122 K (23% of the absolute temperature; +89 K with its sign) in 11 lowest reported temperatures of growth, most of all on the nitrides, against 79 K for guessing their median. In 11 temperatures of decomposition, many only bounds and none on Cu or Ni, it was off by 264 K (51%; +264 K), or 135 K (26%; +84 K) with graphite, against 66 K. Those figures count as 650 °C the 2 that didn't grow below that, and the 7 that didn't decompose (1 with graphite)."], "members": [{"member": "NiAl(100)", "note": "No temperature can be given in r²SCAN+rVV10 and optB88-vdW. With shared crowding, none. Any metal from the precursor by itself grows at this compound face's rates, though it would soon cover the face, so such growth may be false. As the precursor lands, a ligand already lets go of much of its hold on the metal, so its binding includes that, and its first barriers aren't those of the whole molecule. Whether a search finds such a form is partly chance, and can make similar precursors' binding differ by over 2 eV. The precursor's carbon has no sink in the model's main runs, so any that stays shuts the face, and limits the growth by assumption. A lack of deposition by the precursor alone, or a window's upper end, is therefore no sign that it's stable. In the other limit, if its carbon can also become graphite with no barrier, which may be too easy, the precursor alone still stops up to 650 °C in rev-vdW-DF2. Other residues, or fragments that don't reach bare C, can still shut the face, so that is no sign of stability either. Near or below the simulated amounts of O*, DFT's layers rebuild the face or react, so their saturation is unsure, and a real face may go on reacting.", "rev-vdW-DF2": 898.0, "RPBE": 923.0}, {"member": "NiAl(110)", "note": "No temperature can be given in rev-vdW-DF2, r²SCAN+rVV10, optB88-vdW and RPBE. The precursor's carbon has no sink in the model's main runs, so any that stays shuts the face, and limits the growth by assumption. A lack of deposition by the precursor alone, or a window's upper end, is therefore no sign that it's stable. In the other limit, if its carbon can also become graphite with no barrier, which may be too easy, the precursor alone still stops up to 650 °C in rev-vdW-DF2. Other residues, or fragments that don't reach bare C, can still shut the face, so that is no sign of stability either."}, {"member": "Ni₂Al₃(10-11)", "note": "No temperature can be given in rev-vdW-DF2, r²SCAN+rVV10 and optB88-vdW. Any metal from the precursor by itself grows at this compound face's rates, though it would soon cover the face, so such growth may be false. The precursor's carbon has no sink in the model's main runs, so any that stays shuts the face, and limits the growth by assumption. A lack of deposition by the precursor alone, or a window's upper end, is therefore no sign that it's stable. In the other limit, if its carbon can also become graphite with no barrier, which may be too easy, the precursor alone still stops up to 650 °C in rev-vdW-DF2. Other residues, or fragments that don't reach bare C, can still shut the face, so that is no sign of stability either.", "RPBE": 923.0}]}, {"quantity": "the lowest temperature at which one dose of the precursor by itself leaves a C atom a nm² in broken ligands, in K", "methods_and_checks": ["Our own mean-field simulations of thermal ALD on one face of the film, every 25 °C from 50 to 650 °C, with rate constants from plane-wave DFT: rev-vdW-DF2's structures and vibrations, and each functional's single points. Doses are 10 Pa of the precursor for 2 s and 100 Pa of each co-reactant for 10 s. optB88-vdW is close kin to rev-vdW-DF2, and RPBE has no dispersion, which can give a molecule a false barrier to landing. The model has only the film's own surface and buries free carbon only where a quantity says so, so it can miss the decomposition that ends a real window. It assumes that by-products never return, so that an uphill cycle can run, that a dose of Si or B limits itself, and that just one layer of a compound film can react in a cycle, and mixes freely. It also assumes that H and a co-reactant's own species don't crowd the precursor's, though in DFT's layers they do. Many windows rest on that, so a note gives rev-vdW-DF2's value with shared crowding where it differs. Each cycle has its own list of steps, whose choice can change a carbon-bearing precursor's growth hundreds of times, and decide whether there is any. A full layer can jam, since a step's products need their whole size in it, which can give a false lack of growth. Growth can be very sensitive to those sizes: making one residue 7% smaller cut one cycle's a hundredfold, and giving fragments that differ only in H their own sizes, in place of one, moved some onsets by over 200 K, in several functionals alike. Growth counts as the film's where it's near its composition, the precursor doesn't go on depositing with its residues, and no one foreign solid stays favoured, with over one atom a nm² of its foreign elements on the face, through all the doses (in unlimited growth, the precursor's) of the last cycle, or of most of the last ones where they swing. One usually is after some dose, so a real film may be impure. Growth doesn't count as self-limited where a longer dose of the precursor, or of a co-reactant with Al or Zn, was found to raise the deposit steeply, to several layers. All four functionals put every checked deposition from a halide, a carbonyl or RuO4 too far uphill, by about half of its enthalpy's mean size, so a lack of growth, or etching, may be false even where they agree. This model missed our pass mark against published processes (70% of each outcome right, and temperatures within 50 K, better than guessing their median and 75% in order). So did an earlier version, whose cases guided its changes. It ran at its own doses, on flat faces, and is fitted to no case, but wasn't built blind to any. Growth counted, self-limited or not, at any temperature that the paper tried, unless one foreign solid stayed favoured. The figures are rev-vdW-DF2's. Its new cases are too few for a pass. Of 6 processes that grew the metal, it grew it in 3, but all of those are just old cases with one more dose. In 6 that grew an oxide or a nitride, it grew no metal, but nothing else either. For 7 precursors, its temperatures of decomposition were a mean 219 K from the published ones (42% of the absolute temperature; +162 K with its sign), or 120 K (23%; +40 K) if their carbon can become graphite, against 85 K for guessing their median. Many of the published ones are only upper bounds, and one is disputed. On the old cases, which are no test of the changes, it grew the metal in 19 of the 24 that did (RPBE in 4, and rev-vdW-DF2 in 2 if every adsorbate crowds every other), and wrongly in 3 of the 11 that didn't. It was off by 78 K (16%; +58 K) in 18 lowest reported temperatures of growth, against 47 K for guessing, and by 267 K (50%; +255 K) in 8 of decomposition, or 126 K (24%; +37 K) with graphite, against 86 K. Temperatures outside 50 to 650 °C count as those ends, and without graphite 9 of the 15 precursors didn't decompose below 650 °C. Most of the processes that grew the metal burn the ligands of Ru, Rh or Ir, and none confirms the model's growth from a chloride, or of a silicide or an aluminide. The model also missed our pass mark on published processes for Co, Cu, Ni, Pt, W and four nitrides, with no silicide or aluminide among them. They were listed beforehand, but the model was then changed after runs on closely related cycles, and a few weren't calculated. In rev-vdW-DF2 it grew the metal in 13 of 15 that did (7 if every adsorbate crowds every other, and 4 in RPBE), though two of those were only a Cu precursor's own decomposition. The count stayed at 13 until more of nitrogen's steps were added, which made it 14, but that came after these results had been seen, so the gain is no test. It grew the metal in just 2 of 12 more that had been set aside as poorer tests. It grew a conducting nitride in 2 of 10 that did, and only from 450 °C. Of 28 that gave an oxide, another nitride or nothing, it wrongly grew the conductor in 11 (4 with that crowding), and nothing in 14. With O₂ or O₃ as the only co-reactant, all 12 processes of Co, Cu, Ni and W really gave oxides, but it gave the metal in 7. It was off by a mean 122 K (23% of the absolute temperature; +89 K with its sign) in 11 lowest reported temperatures of growth, most of all on the nitrides, against 79 K for guessing their median. In 11 temperatures of decomposition, many only bounds and none on Cu or Ni, it was off by 264 K (51%; +264 K), or 135 K (26%; +84 K) with graphite, against 66 K. Those figures count as 650 °C the 2 that didn't grow below that, and the 7 that didn't decompose (1 with graphite)."], "members": [{"member": "NiAl(100)", "note": "With shared crowding, 448 K. Any metal from the precursor by itself grows at this compound face's rates, though it would soon cover the face, so such growth may be false. As the precursor lands, a ligand already lets go of much of its hold on the metal, so its binding includes that, and its first barriers aren't those of the whole molecule. Whether a search finds such a form is partly chance, and can make similar precursors' binding differ by over 2 eV. The precursor's carbon has no sink in the model's main runs, so any that stays shuts the face, and limits the growth by assumption. A lack of deposition by the precursor alone, or a window's upper end, is therefore no sign that it's stable. In the other limit, if its carbon can also become graphite with no barrier, which may be too easy, the precursor alone still stops up to 650 °C in rev-vdW-DF2. Other residues, or fragments that don't reach bare C, can still shut the face, so that is no sign of stability either. Near or below the simulated amounts of O*, DFT's layers rebuild the face or react, so their saturation is unsure, and a real face may go on reacting.", "rev-vdW-DF2": 698.0, "r²SCAN+rVV10": 498.0, "optB88-vdW": 848.0, "RPBE": 798.0}, {"member": "NiAl(110)", "note": "The precursor's carbon has no sink in the model's main runs, so any that stays shuts the face, and limits the growth by assumption. A lack of deposition by the precursor alone, or a window's upper end, is therefore no sign that it's stable. In the other limit, if its carbon can also become graphite with no barrier, which may be too easy, the precursor alone still stops up to 650 °C in rev-vdW-DF2. Other residues, or fragments that don't reach bare C, can still shut the face, so that is no sign of stability either.", "rev-vdW-DF2": 598.0, "r²SCAN+rVV10": 623.0, "optB88-vdW": 598.0, "RPBE": 698.0}, {"member": "Ni₂Al₃(10-11)", "note": "Any metal from the precursor by itself grows at this compound face's rates, though it would soon cover the face, so such growth may be false. The precursor's carbon has no sink in the model's main runs, so any that stays shuts the face, and limits the growth by assumption. A lack of deposition by the precursor alone, or a window's upper end, is therefore no sign that it's stable. In the other limit, if its carbon can also become graphite with no barrier, which may be too easy, the precursor alone still stops up to 650 °C in rev-vdW-DF2. Other residues, or fragments that don't reach bare C, can still shut the face, so that is no sign of stability either.", "rev-vdW-DF2": 498.0, "r²SCAN+rVV10": 548.0, "optB88-vdW": 523.0, "RPBE": 548.0}], "agreement": {"margin": 25.0, "all methods but RPBE": {"on_each_member's_sign": {"agree": 3, "disagree": 0}, "on_each_pair's_order": {"agree": 1, "disagree": 2}}, "all methods": {"on_each_member's_sign": {"agree": 3, "disagree": 0}, "on_each_pair's_order": {"agree": 1, "disagree": 2}}, "r²SCAN+rVV10 against rev-vdW-DF2": {"on_each_member's_sign": {"agree": 3, "disagree": 0}, "on_each_pair's_order": {"agree": 1, "disagree": 2}, "mean_difference": -41.7, "mean_absolute_difference_as_percent_of_the_mean_size": 15.3, "mean_absolute_difference_in_changes_between_members_as_percent_of_their_mean_size": 125.0}, "optB88-vdW against rev-vdW-DF2": {"on_each_member's_sign": {"agree": 3, "disagree": 0}, "on_each_pair's_order": {"agree": 3, "disagree": 0}, "mean_difference": 58.3, "mean_absolute_difference_as_percent_of_the_mean_size": 9.8, "mean_absolute_difference_in_changes_between_members_as_percent_of_their_mean_size": 75.0}, "RPBE against rev-vdW-DF2": {"on_each_member's_sign": {"agree": 3, "disagree": 0}, "on_each_pair's_order": {"agree": 3, "disagree": 0}, "mean_difference": 83.3, "mean_absolute_difference_as_percent_of_the_mean_size": 13.9, "mean_absolute_difference_in_changes_between_members_as_percent_of_their_mean_size": 25.0}}}, {"quantity": "the width of the film's window of self-limited growth up to 400 °C, in K (25 for each temperature in it)", "methods_and_checks": ["Our own mean-field simulations of thermal ALD on one face of the film, every 25 °C from 50 to 650 °C, with rate constants from plane-wave DFT: rev-vdW-DF2's structures and vibrations, and each functional's single points. Doses are 10 Pa of the precursor for 2 s and 100 Pa of each co-reactant for 10 s. optB88-vdW is close kin to rev-vdW-DF2, and RPBE has no dispersion, which can give a molecule a false barrier to landing. The model has only the film's own surface and buries free carbon only where a quantity says so, so it can miss the decomposition that ends a real window. It assumes that by-products never return, so that an uphill cycle can run, that a dose of Si or B limits itself, and that just one layer of a compound film can react in a cycle, and mixes freely. It also assumes that H and a co-reactant's own species don't crowd the precursor's, though in DFT's layers they do. Many windows rest on that, so a note gives rev-vdW-DF2's value with shared crowding where it differs. Each cycle has its own list of steps, whose choice can change a carbon-bearing precursor's growth hundreds of times, and decide whether there is any. A full layer can jam, since a step's products need their whole size in it, which can give a false lack of growth. Growth can be very sensitive to those sizes: making one residue 7% smaller cut one cycle's a hundredfold, and giving fragments that differ only in H their own sizes, in place of one, moved some onsets by over 200 K, in several functionals alike. Growth counts as the film's where it's near its composition, the precursor doesn't go on depositing with its residues, and no one foreign solid stays favoured, with over one atom a nm² of its foreign elements on the face, through all the doses (in unlimited growth, the precursor's) of the last cycle, or of most of the last ones where they swing. One usually is after some dose, so a real film may be impure. Growth doesn't count as self-limited where a longer dose of the precursor, or of a co-reactant with Al or Zn, was found to raise the deposit steeply, to several layers. All four functionals put every checked deposition from a halide, a carbonyl or RuO4 too far uphill, by about half of its enthalpy's mean size, so a lack of growth, or etching, may be false even where they agree. This model missed our pass mark against published processes (70% of each outcome right, and temperatures within 50 K, better than guessing their median and 75% in order). So did an earlier version, whose cases guided its changes. It ran at its own doses, on flat faces, and is fitted to no case, but wasn't built blind to any. Growth counted, self-limited or not, at any temperature that the paper tried, unless one foreign solid stayed favoured. The figures are rev-vdW-DF2's. Its new cases are too few for a pass. Of 6 processes that grew the metal, it grew it in 3, but all of those are just old cases with one more dose. In 6 that grew an oxide or a nitride, it grew no metal, but nothing else either. For 7 precursors, its temperatures of decomposition were a mean 219 K from the published ones (42% of the absolute temperature; +162 K with its sign), or 120 K (23%; +40 K) if their carbon can become graphite, against 85 K for guessing their median. Many of the published ones are only upper bounds, and one is disputed. On the old cases, which are no test of the changes, it grew the metal in 19 of the 24 that did (RPBE in 4, and rev-vdW-DF2 in 2 if every adsorbate crowds every other), and wrongly in 3 of the 11 that didn't. It was off by 78 K (16%; +58 K) in 18 lowest reported temperatures of growth, against 47 K for guessing, and by 267 K (50%; +255 K) in 8 of decomposition, or 126 K (24%; +37 K) with graphite, against 86 K. Temperatures outside 50 to 650 °C count as those ends, and without graphite 9 of the 15 precursors didn't decompose below 650 °C. Most of the processes that grew the metal burn the ligands of Ru, Rh or Ir, and none confirms the model's growth from a chloride, or of a silicide or an aluminide. The model also missed our pass mark on published processes for Co, Cu, Ni, Pt, W and four nitrides, with no silicide or aluminide among them. They were listed beforehand, but the model was then changed after runs on closely related cycles, and a few weren't calculated. In rev-vdW-DF2 it grew the metal in 13 of 15 that did (7 if every adsorbate crowds every other, and 4 in RPBE), though two of those were only a Cu precursor's own decomposition. The count stayed at 13 until more of nitrogen's steps were added, which made it 14, but that came after these results had been seen, so the gain is no test. It grew the metal in just 2 of 12 more that had been set aside as poorer tests. It grew a conducting nitride in 2 of 10 that did, and only from 450 °C. Of 28 that gave an oxide, another nitride or nothing, it wrongly grew the conductor in 11 (4 with that crowding), and nothing in 14. With O₂ or O₃ as the only co-reactant, all 12 processes of Co, Cu, Ni and W really gave oxides, but it gave the metal in 7. It was off by a mean 122 K (23% of the absolute temperature; +89 K with its sign) in 11 lowest reported temperatures of growth, most of all on the nitrides, against 79 K for guessing their median. In 11 temperatures of decomposition, many only bounds and none on Cu or Ni, it was off by 264 K (51%; +264 K), or 135 K (26%; +84 K) with graphite, against 66 K. Those figures count as 650 °C the 2 that didn't grow below that, and the 7 that didn't decompose (1 with graphite)."], "members": [{"member": "NiAl(100)", "note": "Any metal from the precursor by itself grows at this compound face's rates, though it would soon cover the face, so such growth may be false. As the precursor lands, a ligand already lets go of much of its hold on the metal, so its binding includes that, and its first barriers aren't those of the whole molecule. Whether a search finds such a form is partly chance, and can make similar precursors' binding differ by over 2 eV. The precursor's carbon has no sink in the model's main runs, so any that stays shuts the face, and limits the growth by assumption. A lack of deposition by the precursor alone, or a window's upper end, is therefore no sign that it's stable. In the other limit, if its carbon can also become graphite with no barrier, which may be too easy, the precursor alone still stops up to 650 °C in rev-vdW-DF2. Other residues, or fragments that don't reach bare C, can still shut the face, so that is no sign of stability either. Near or below the simulated amounts of O*, DFT's layers rebuild the face or react, so their saturation is unsure, and a real face may go on reacting.", "rev-vdW-DF2": 0.0, "r²SCAN+rVV10": 0.0, "optB88-vdW": 0.0, "RPBE": 0.0}, {"member": "NiAl(110)", "note": "The precursor's carbon has no sink in the model's main runs, so any that stays shuts the face, and limits the growth by assumption. A lack of deposition by the precursor alone, or a window's upper end, is therefore no sign that it's stable. In the other limit, if its carbon can also become graphite with no barrier, which may be too easy, the precursor alone still stops up to 650 °C in rev-vdW-DF2. Other residues, or fragments that don't reach bare C, can still shut the face, so that is no sign of stability either.", "rev-vdW-DF2": 0.0, "r²SCAN+rVV10": 0.0, "optB88-vdW": 0.0, "RPBE": 0.0}, {"member": "Ni₂Al₃(10-11)", "note": "Any metal from the precursor by itself grows at this compound face's rates, though it would soon cover the face, so such growth may be false. The precursor's carbon has no sink in the model's main runs, so any that stays shuts the face, and limits the growth by assumption. A lack of deposition by the precursor alone, or a window's upper end, is therefore no sign that it's stable. In the other limit, if its carbon can also become graphite with no barrier, which may be too easy, the precursor alone still stops up to 650 °C in rev-vdW-DF2. Other residues, or fragments that don't reach bare C, can still shut the face, so that is no sign of stability either.", "rev-vdW-DF2": 0.0, "r²SCAN+rVV10": 0.0, "optB88-vdW": 0.0, "RPBE": 0.0}], "agreement": {"margin": 25.0, "all methods but RPBE": {"on_each_member's_sign": {"agree": 0, "disagree": 0, "too_close_to_tell": 3}, "on_each_pair's_order": {"agree": 0, "disagree": 0, "too_close_to_tell": 3}}, "all methods": {"on_each_member's_sign": {"agree": 0, "disagree": 0, "too_close_to_tell": 3}, "on_each_pair's_order": {"agree": 0, "disagree": 0, "too_close_to_tell": 3}}, "r²SCAN+rVV10 against rev-vdW-DF2": {"on_each_member's_sign": {"agree": 0, "disagree": 0, "too_close_to_tell": 3}, "on_each_pair's_order": {"agree": 0, "disagree": 0, "too_close_to_tell": 3}, "mean_difference": 0.0, "mean_absolute_difference_as_percent_of_the_mean_size": null, "mean_absolute_difference_in_changes_between_members_as_percent_of_their_mean_size": null}, "optB88-vdW against rev-vdW-DF2": {"on_each_member's_sign": {"agree": 0, "disagree": 0, "too_close_to_tell": 3}, "on_each_pair's_order": {"agree": 0, "disagree": 0, "too_close_to_tell": 3}, "mean_difference": 0.0, "mean_absolute_difference_as_percent_of_the_mean_size": null, "mean_absolute_difference_in_changes_between_members_as_percent_of_their_mean_size": null}, "RPBE against rev-vdW-DF2": {"on_each_member's_sign": {"agree": 0, "disagree": 0, "too_close_to_tell": 3}, "on_each_pair's_order": {"agree": 0, "disagree": 0, "too_close_to_tell": 3}, "mean_difference": 0.0, "mean_absolute_difference_as_percent_of_the_mean_size": null, "mean_absolute_difference_in_changes_between_members_as_percent_of_their_mean_size": null}}}]}